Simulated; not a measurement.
{"material": "P6₃/mmc NbSe₂(0001) on Fm-3m CaF₂(111)", "family": "metals on semiconductors and insulators", "design": {"substrate": "CaF2", "film": "NbSe2", "fit": 1}, "method": "One abrupt interface between two stoichiometric slabs in vacuum, at 0 K, with the film strained to the substrate. Indices are on the axes of each space group's standard setting. Each crystal was relaxed beforehand in r²SCAN+rVV10 in VASP. The learned potential PET-MAD ranked its faces and endings, and with D3 chose the arrangement, and but for magnetic metals and some other magnets set the film's thinning and inner displacements and each slab's far face, which DFT holds as they are. r²SCAN+rVV10 in our DFT code (PAW, 480 eV, dipole correction) relaxed up to 6 Å on each side of the interface, and the same atoms of each slab alone, for up to three pairs of endings. The values are those of the pair with the highest work of separation less the cost of its two cuts, which is the potential's less what the bare slabs gain in DFT. Band edges are those of the unstrained bulk crystals in HSE06, plus any spin–orbit shift from r²SCAN in VASP, lined up by the atoms' potentials in each slab's middle, and followed to the interface along any field there.", "check_against_measurements": {"summary": "The barriers were compared with published measurements on 249 pairs, whatever face was measured and with a pair's two barriers related by its measured gap, and were 0.45 eV off for electrons and 0.53 for holes (root mean square), with the largest misses on wide gaps. Their differences between two substrates under one metal beat predicting none, though for electrons only narrowly without the gaps of over 5 eV, but those between two metals on one substrate didn't: they were 0.44 eV off against 0.38, though 70% of those measured at 0.2 eV or more had the right sign. The works were compared with those of 62 pairs, mostly from liquid drops on ceramics or glass and then raised by 28% (the median by which the solid metals' calculated surface energies exceed their liquids' measured surface tensions), and were 0.76 J/m² too high on average, most of all on nitrides, SiC and diamond, and their differences were worse than predicting none (1.04 against 0.54 J/m²). The dipole is unchecked. Where two metals' barriers were calculated to differ by 0.65 eV or more, the measured difference was typically a third of that, so a ranking of metals is the calculation's, and may not hold in real contacts. The 25 electron barriers that were calculated at 0.6 eV or less, with 1.5 eV or more for holes, were 0.5 eV too low on average. About a fifth of the library was added after this comparison: most of its magnets, ordered alloys and semimetals, every crystal of over 24 atoms, and those with Pr, Nd or a noble gas. Eleven electron barriers with those metals, seven of them Cr's, were then 0.77 eV off, or 0.43 without Cr on BN, which was 2.2 eV too low. Three more were stopped unfinished.", "properties": {"electron barrier": {"bar": "missed, with an error in a change of substrate of 0.63 eV, against a bar of 0.40 and 1.31 for predicting no change", "least_change_taken_as_resolved": "0.65 eV"}, "hole barrier": {"bar": "missed, with an error in a change of substrate of 0.80 eV, against a bar of 0.40 and 1.71 for predicting no change", "least_change_taken_as_resolved": "0.8 eV"}}, "failed": {"a barrier's change between two metals on one substrate": "an error of 0.44 eV, against a bar of 0.40 and 0.38 for predicting no change", "work of separation": "an error in a change of 1.04 J/m², against a bar of 0.45 and 0.54 for predicting no change"}}, "known_limit": "Against measurements of liquid metals on crystals with a gap, this method's works of separation did worse than predicting no change. They are those of ideal, clean faces, and can be many times the measured ones, above all on diamond, SiC and nitrides. Our DFT code often warns that a k-mesh, which is shifted off Γ, lacks the crystal's symmetry. For 107 bulk crystals with that warning, the HSE06 gaps were within 0.1 eV of VASP's. Its effect on the slabs is untested.", "warnings": ["Nothing tests how far the two crystals would react in time, or whether this interface could be grown. Other faces, endings or oxygen contents can give very different values."], "substrate": {"formula": "CaF2", "space_group": "Fm-3m", "lattice_lengths_A": [5.427, 5.427, 5.427], "face": "(111)", "cells_in_the_ending": 1, "outer_planes_before_relaxing": "F, Ca at 0.8 Å, F at 1.6 Å", "on_the_relaxed_bare_face": "each element's outermost atom lies at a depth of 0.0 Å for F and 0.8 Å for Ca", "hse06_gap_eV": 9.49, "r2scan_rvv10_gap_without_spin_orbit_coupling_eV": 7.94, "spin_orbit_coupling_included": false, "bare_ionisation_energy_eV": 9.66, "bare_electron_affinity_eV": 0.16}, "film": {"formula": "NbSe2", "space_group": "P6_3/mmc", "lattice_lengths_A": [3.467, 3.467, 12.687], "face": "(0001)", "cells_in_the_ending": 1, "outer_planes_before_relaxing": "Se, Nb at 1.7 Å", "on_the_relaxed_bare_face": "each element's outermost atom lies at a depth of 0.0 Å for Se and 1.7 Å for Nb", "note": "The lattice lengths are the unstrained crystal's, and the bare levels the strained film's.", "bare_work_function_eV": 5.68}, "fit": "4 cells of NbSe₂(0001) on 3 of CaF₂(111), with [2-1-10] along [1-21], in 38.3 Å² and 78 atoms; the film is strained by −4.1% and −4.1% in the plane and +2.6% along its normal", "values": {"electron_barrier_eV": 5.32, "hole_barrier_eV": 4.17, "work_of_separation_J_per_m2": 0.26, "shortest_distance_across_A": 2.99, "interface_dipole_eV": 0.2}, "standard_errors": {}, "definitions": {"electron_barrier_eV": "The substrate's conduction edge less the Fermi level.", "hole_barrier_eV": "The Fermi level less the substrate's valence edge.", "work_of_separation_J_per_m2": "The energy to part the interface into two relaxed slabs, with the film still strained.", "shortest_distance_across_A": "The shortest distance between an atom of the substrate and one of the film.", "interface_dipole_eV": "How far joining raises the film's levels against the substrate's, from where a common vacuum level puts them."}, "search": ["the learned potential PET-MAD, with D3's dispersion, relaxed 32 placings, and has a work of separation of 0.34 J/m² for this one", "CaF₂ ends, before relaxing and in one cell of its face, in F, Ca at 0.8 Å, F at 1.6 Å", "NbSe₂ ends, before relaxing and in one cell of its face, in Se, Nb at 1.7 Å"], "other_endings": [], "bonding": "shortest distance across 2.99 Å (Se–F, the film's atom first); contacts within 1.17 times their covalent radii and 0.7 Å of both atoms' shortest: none", "structure": {"cell_A": [[0.0, 6.647, 0.0], [-5.756, -3.323, 0.0], [0.0, 0.0, 43.2]], "symbols": "F Ca F F Ca F F Ca F F Ca F F Ca F F Ca F F Ca F F Ca F F Ca F F Ca F F Ca F F Ca F F Ca F F Ca F F Ca F F Ca F F Ca F F Ca F Se Nb Se Se Nb Se Se Nb Se Se Nb Se Se Nb Se Se Nb Se Se Nb Se Se Nb Se", "substrate_atoms": 54, "positions_from_the_learned_potential_A": [[-3.83, 0.0, 6.7], [-1.92, 1.11, 7.5], [-3.83, 2.22, 8.29], [-1.92, 1.11, 9.84], [-3.84, 2.21, 10.62], [-3.84, -0.0, 11.41], [-3.84, 2.22, 12.98], [-3.84, 0.0, 13.76], [-1.92, 1.11, 14.55], [-3.84, 0.0, 16.11], [-1.92, 1.11, 16.9], [-3.84, 2.22, 17.68], [-1.92, 1.11, 19.25], [-3.84, 2.21, 20.03], [-3.84, -0.01, 20.83], [-3.84, 2.22, 22.36], [-3.83, -0.01, 23.15], [-1.94, 1.11, 23.95], [-5.75, 3.33, 6.7], [-3.84, 4.43, 7.5], [-5.75, -1.11, 8.29], [-3.84, 4.43, 9.84], [-0.0, 2.21, 10.62], [-5.76, 3.32, 11.41], [-5.76, -1.11, 12.98], [0.0, 0.0, 13.76], [-3.84, 4.43, 14.55], [0.0, 0.0, 16.11], [-3.84, 4.43, 16.9], [-5.76, -1.11, 17.68], [-3.84, -2.22, 19.26], [-0.0, 2.22, 20.03], [-0.01, 0.0, 20.82], [-0.0, 2.22, 22.38], [-5.76, -3.32, 23.15], [-3.85, 4.4, 23.96], [-1.91, 3.33, 6.7], [-5.75, 1.11, 7.5], [-1.91, 5.54, 8.29], [-5.76, 1.11, 9.84], [-1.92, -1.11, 10.62], [-1.92, 3.32, 11.41], [-1.92, 5.54, 12.98], [-1.92, 3.32, 13.76], [-5.76, 1.11, 14.55], [-1.92, 3.32, 16.11], [-5.76, 1.11, 16.9], [-1.92, 5.54, 17.68], [-0.0, 4.43, 19.26], [-1.92, -1.11, 20.03], [-1.92, 3.32, 20.83], [-1.92, 5.53, 22.38], [-1.93, 3.32, 23.16], [-5.73, 1.12, 23.92], [-1.52, 5.68, 36.51], [-2.48, 4.01, 34.78], [-1.52, 5.67, 33.08], [-0.57, 4.01, 30.12], [-2.49, 4.01, 28.41], [-0.57, 4.0, 26.73], [-1.52, 2.35, 36.51], [-2.48, 0.69, 34.78], [-1.52, 2.35, 33.08], [-0.56, 0.68, 30.12], [-2.47, 0.7, 28.41], [-0.54, 0.68, 26.7], [-4.39, 4.01, 36.51], [-5.35, 2.35, 34.78], [-4.39, 4.01, 33.08], [-3.44, 2.35, 30.12], [-5.35, 2.34, 28.41], [-3.44, 2.35, 26.68], [-4.39, 0.69, 36.51], [-5.35, -0.97, 34.78], [-4.39, 0.69, 33.08], [-3.43, -0.96, 30.12], [-5.35, -0.98, 28.42], [-3.43, -0.95, 26.7]], "relaxed_positions_A": [[-3.83, 0.0, 6.7], [-1.92, 1.11, 7.5], [-3.83, 2.22, 8.29], [-1.92, 1.11, 9.84], [-3.84, 2.21, 10.62], [-3.84, -0.0, 11.41], [-3.84, 2.22, 12.98], [-3.84, 0.0, 13.76], [-1.92, 1.11, 14.55], [-3.84, 0.0, 16.11], [-1.92, 1.11, 16.9], [-3.84, 2.22, 17.68], [-1.92, 1.11, 19.24], [-3.84, 2.22, 20.02], [-3.84, -0.0, 20.8], [-3.83, 2.22, 22.34], [-3.83, -0.0, 23.12], [-1.93, 1.11, 23.91], [-5.75, 3.33, 6.7], [-3.84, 4.43, 7.5], [-5.75, -1.11, 8.29], [-3.84, 4.43, 9.84], [-0.0, 2.21, 10.62], [-5.76, 3.32, 11.41], [-5.76, -1.11, 12.98], [0.0, 0.0, 13.76], [-3.84, 4.43, 14.55], [0.0, 0.0, 16.11], [-3.84, 4.43, 16.9], [-5.76, -1.11, 17.68], [-3.84, -2.22, 19.24], [0.0, 2.22, 20.02], [-0.0, -0.0, 20.8], [-0.0, 2.21, 22.35], [-5.76, -3.32, 23.13], [-3.84, 4.41, 23.92], [-1.91, 3.33, 6.7], [-5.75, 1.11, 7.5], [-1.91, 5.54, 8.29], [-5.76, 1.11, 9.84], [-1.92, -1.11, 10.62], [-1.92, 3.32, 11.41], [-1.92, 5.54, 12.98], [-1.92, 3.32, 13.76], [-5.76, 1.11, 14.55], [-1.92, 3.32, 16.11], [-5.76, 1.11, 16.9], [-1.92, 5.54, 17.68], [0.0, 4.43, 19.24], [-1.92, -1.11, 20.02], [-1.91, 3.32, 20.8], [-1.92, 5.54, 22.35], [-1.92, 3.32, 23.12], [-5.74, 1.12, 23.88], [-1.51, 5.69, 36.61], [-2.47, 4.03, 34.89], [-1.51, 5.69, 33.19], [-0.57, 4.01, 30.16], [-2.51, 4.01, 28.47], [-0.58, 4.01, 26.77], [-1.51, 2.37, 36.61], [-2.47, 0.71, 34.89], [-1.51, 2.37, 33.19], [-0.56, 0.69, 30.16], [-2.49, 0.7, 28.46], [-0.56, 0.68, 26.75], [-4.39, 4.03, 36.61], [-5.35, 2.37, 34.89], [-4.39, 4.03, 33.19], [-3.44, 2.35, 30.18], [-5.35, 2.34, 28.47], [-3.45, 2.35, 26.73], [-4.39, 0.71, 36.61], [-5.35, -0.96, 34.89], [-4.39, 0.71, 33.19], [-3.44, -0.97, 30.17], [-5.36, -0.98, 28.47], [-3.44, -0.96, 26.75]], "largest_force_eV_per_A": 0.071}, "run_times": ["structure search with the learned potential PET-MAD and D3 (78 atoms): 109 s on 16 vCPUs (AMD EPYC).", "r²SCAN+rVV10 potentials and edges of a bulk crystal in our DFT code (3 atoms): 9 s on 16 vCPUs (Intel Xeon).", "HSE06 band edges of a bulk crystal in our DFT code (3 atoms): 5 s on 16 vCPUs (Intel Xeon).", "r²SCAN+rVV10 relaxation of a slab in our DFT code, 3 runs (24 to 78 atoms): 51 to 173 s each on 16 vCPUs (AMD EPYC).", "r²SCAN+rVV10 single point of a slab in our DFT code, 3 runs (24 to 78 atoms): 22 to 124 s each on 16 vCPUs (AMD EPYC)."]}